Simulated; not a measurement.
{"material": "P2₁/c NdCuS₂(001) on P4₂/nmc ZrO₂(101)", "family": "junctions of semiconductors and insulators", "design": {"substrate": "ZrO2 P4_2/nmc", "film": "NdCuS2", "fit": 1}, "method": "One abrupt interface between two stoichiometric slabs in vacuum, at 0 K, with the film strained to the substrate. Indices are on the axes of each space group's standard setting. Each crystal was relaxed beforehand in r²SCAN+rVV10 in VASP. The learned potential PET-MAD ranked its faces and endings, and with D3 chose the arrangement, and but for magnetic metals and some other magnets set the film's thinning and inner displacements and each slab's far face, which DFT holds as they are. r²SCAN+rVV10 in our DFT code (PAW, 480 eV, dipole correction) relaxed up to 6 Å on each side of the interface, and the same atoms of each slab alone, for up to three pairs of endings. The values are those of the pair with the highest work of separation less the cost of its two cuts, which is the potential's less what the bare slabs gain in DFT. Band edges are those of the unstrained bulk crystals in HSE06, plus any spin–orbit shift from r²SCAN in VASP, lined up by the atoms' potentials in each slab's middle, and followed to the interface along any field there.", "check_against_measurements": {"summary": "The valence offsets were compared with published measurements on 103 pairs, whatever face was measured, and the conduction offsets on 40, many of them derived from measured gaps. They were 0.91 and 0.93 eV off (root mean square). Half of the valence offsets were within 0.38 eV, but 19 missed by over 1 eV, and the worst by 3.9 eV. Sorted afterwards, those with a face that is said to be made neutral by a partly filled plane, or with a warning of a field, did no better than predicting no change, and those with a gap of over 6 eV were about 1.2 eV off. The work and the dipole are unchecked. About a fifth of the library was added after this comparison: most of its magnets, ordered alloys and semimetals, every crystal of over 24 atoms, and those with Pr, Nd or a noble gas.", "properties": {"valence offset": {"bar": "missed, with a mean error in a change of 0.92 eV, against a bar of 0.35 and 1.76 for predicting no change", "least_change_taken_as_resolved": "0.95 eV"}, "conduction offset": {"bar": "missed, with a mean error in a change of 0.70 eV, against a bar of 0.35 and 1.42 for predicting no change", "least_change_taken_as_resolved": "0.95 eV"}}}, "warnings": ["The 4f electrons of Nd are held in the core, as for a trivalent atom, by pslibrary's PAW files with an added f projector that was set by agreement with VASP.", "In real NdCuS₂, 4f levels can lie inside this gap, which may then be narrower, and neither code has them.", "Nothing tests how far the two crystals would react in time, or whether this interface could be grown. Other faces, endings or oxygen contents can give very different values."], "caution": "Some of these results are doubtful; see the notes after them.", "substrate": {"formula": "ZrO2", "space_group": "P4_2/nmc", "lattice_lengths_A": [3.596, 3.596, 5.201], "face": "(101)", "cells_in_the_ending": 1, "outer_planes_before_relaxing": "O₂, Zr₂ at 0.9 Å, O₂ at 1.6 Å, O₂ at 3.1 Å", "on_the_relaxed_bare_face": "each element's outermost atom lies at a depth of 0.0 Å for O and 0.8 Å for Zr", "hse06_gap_eV": 5.69, "r2scan_rvv10_gap_without_spin_orbit_coupling_eV": 4.58, "spin_orbit_coupling_included": true, "bare_ionisation_energy_eV": 8.27, "bare_electron_affinity_eV": 2.57}, "film": {"formula": "NdCuS2", "space_group": "P2_1/c", "lattice_lengths_A": [6.496, 7.172, 6.826], "face": "(001)", "cells_in_the_ending": 1, "outer_planes_before_relaxing": "S, Cu at 0.4 Å, NdS at 1.4 Å, NdS at 1.9 Å (the cut goes through a plane of S₂, and leaves it partly filled, with S)", "on_the_relaxed_bare_face": "each element's outermost atom lies at a depth of 0.0 Å for S, 1.3 Å for Cu and 1.4 Å for Nd", "note": "The lattice lengths are the unstrained crystal's, and the bare levels the strained film's.", "hse06_gap_eV": 2.07, "r2scan_rvv10_gap_without_spin_orbit_coupling_eV": 1.39, "spin_orbit_coupling_included": true, "bare_ionisation_energy_eV": 5.81, "bare_electron_affinity_eV": 3.74}, "fit": "1 cell of NdCuS₂(001) on 2 of ZrO₂(101), with [100] along [10-1], in 45.5 Å² and 140 atoms; the film is strained by +0.3% and −2.7% in the plane and +1.2% along its normal", "values": {"valence_offset_eV": 2.97, "conduction_offset_eV": -0.65, "work_of_separation_J_per_m2": 0.97, "shortest_distance_across_A": 2.2, "interface_dipole_eV": 0.52, "alignment": "straddling (type I), with the lower conduction edge in NdCuS₂ and the higher valence edge in NdCuS₂"}, "standard_errors": {}, "definitions": {"valence_offset_eV": "The film's valence edge less the substrate's.", "conduction_offset_eV": "The film's conduction edge less the substrate's.", "work_of_separation_J_per_m2": "The energy to part the interface into two relaxed slabs, with the film still strained.", "shortest_distance_across_A": "The shortest distance between an atom of the substrate and one of the film.", "interface_dipole_eV": "How far joining raises the film's levels against the substrate's, from where a common vacuum level puts them."}, "search": ["the learned potential PET-MAD, with D3's dispersion, relaxed 32 placings, and has a work of separation of 1.03 J/m² for this one", "ZrO₂ ends, before relaxing and in one cell of its face, in O₂, Zr₂ at 0.9 Å, O₂ at 1.6 Å, O₂ at 3.1 Å", "NdCuS₂ ends, before relaxing and in one cell of its face, in S, Cu at 0.4 Å, NdS at 1.4 Å, NdS at 1.9 Å (the cut goes through a plane of S₂, and leaves it partly filled, with S)", "the potential has no spin, and was given La in place of Nd"], "other_endings": [], "bonding": "shortest distance across 2.20 Å (Nd–O, the film's atom first); contacts within 1.17 times their covalent radii and 0.7 Å of both atoms' shortest: Nd–O 2.2 per nm² at 2.20 Å, S–Zr 2.2 per nm² at 2.52 Å", "structure": {"cell_A": [[0.0, 6.323, 0.0], [-7.192, 0.0, 0.0], [0.0, 0.0, 60.48]], "symbols": "O O Zr Zr O O O O Zr Zr O O O O Zr Zr O O O O Zr Zr O O O O Zr Zr O O O O Zr Zr O O O O Zr Zr O O O O Zr Zr O O O O Zr Zr O O O O Zr Zr O O O O Zr Zr O O O O Zr Zr O O O O Zr Zr O O O O Zr Zr O O S Cu Nd S S Nd Cu S S Cu Nd S S Nd Cu S S Cu Nd S S Nd Cu S S Cu Nd S S Nd Cu S S Cu Nd S S Nd Cu S S Cu Nd S S Nd Cu S S Cu Nd S S Nd Cu S", "substrate_atoms": 84, "positions_from_the_learned_potential_A": [[-1.82, 5.76, 7.71], [-3.59, 2.26, 7.92], [-3.58, 4.58, 8.65], [-1.8, 1.31, 8.54], [-1.79, 3.7, 9.22], [-3.6, 0.11, 9.48], [-1.8, 1.54, 10.62], [-3.59, 4.3, 10.89], [-3.59, 0.29, 11.53], [-1.8, 3.41, 11.48], [-1.8, 5.74, 12.11], [-3.6, 2.17, 12.39], [-1.8, 3.61, 13.57], [-3.6, 0.02, 13.86], [-3.6, 2.33, 14.46], [-1.8, 5.49, 14.46], [-1.8, 1.47, 15.05], [-3.6, 4.21, 15.34], [-1.8, 5.66, 16.53], [-3.6, 2.07, 16.82], [-3.6, 4.37, 17.41], [-1.8, 1.21, 17.41], [-1.8, 3.52, 18.01], [-3.6, 6.25, 18.3], [-1.8, 1.38, 19.49], [-3.6, 4.11, 19.78], [-3.6, 0.09, 20.37], [-1.8, 3.26, 20.37], [-1.8, 5.56, 20.96], [-3.6, 1.97, 21.26], [-1.72, 3.43, 22.47], [-3.6, 6.13, 22.74], [-3.6, 2.02, 23.29], [-1.76, 5.33, 23.32], [-1.8, 1.22, 23.88], [-3.63, 3.88, 24.12], [-2.05, 5.37, 25.46], [-3.6, 1.84, 25.74], [-3.63, 3.97, 26.11], [-1.74, 0.96, 26.29], [-1.88, 3.28, 27.11], [-2.19, 0.5, 28.09], [-5.41, 5.76, 7.71], [-7.19, 2.26, 7.92], [-7.17, 4.58, 8.65], [-5.4, 1.31, 8.54], [-5.39, 3.7, 9.22], [-0.01, 0.11, 9.48], [-5.4, 1.54, 10.62], [-7.19, 4.3, 10.89], [-7.19, 0.29, 11.53], [-5.39, 3.41, 11.48], [-5.39, 5.74, 12.11], [-0.0, 2.17, 12.39], [-5.39, 3.61, 13.57], [0.0, 0.02, 13.86], [0.0, 2.33, 14.46], [-5.39, 5.49, 14.46], [-5.39, 1.47, 15.05], [0.0, 4.21, 15.34], [-5.39, 5.66, 16.53], [0.0, 2.07, 16.82], [0.0, 4.37, 17.41], [-5.39, 1.21, 17.41], [-5.39, 3.52, 18.01], [0.0, 6.25, 18.3], [-5.39, 1.38, 19.49], [0.0, 4.11, 19.78], [0.0, 0.09, 20.37], [-5.39, 3.26, 20.37], [-5.39, 5.56, 20.96], [0.0, 1.97, 21.26], [-5.49, 3.44, 22.45], [-7.17, 6.18, 22.74], [-0.02, 2.21, 23.29], [-5.38, 5.31, 23.38], [-5.44, 1.3, 23.93], [-7.17, 4.17, 24.29], [-4.87, 5.63, 25.44], [-0.1, 2.01, 25.6], [-0.17, 4.16, 26.32], [-5.55, 1.11, 26.2], [-5.49, 3.41, 26.75], [-7.09, 6.08, 26.77], [-1.6, 3.11, 52.77], [-2.0, 1.51, 51.19], [-6.45, 2.52, 51.39], [-0.25, 6.2, 51.08], [-4.11, 0.86, 51.0], [-2.64, 4.75, 50.78], [-5.54, 6.12, 49.57], [-5.03, 3.9, 49.4], [-1.13, 2.78, 49.29], [-0.69, 0.54, 48.88], [-3.48, 1.99, 47.89], [-2.29, 5.69, 47.68], [-5.88, 0.52, 47.35], [-7.04, 4.25, 47.21], [-4.23, 5.65, 46.2], [-4.73, 3.46, 45.79], [-1.46, 2.31, 45.8], [-1.96, 0.12, 45.4], [-6.32, 1.5, 44.44], [-0.32, 5.24, 44.26], [-3.9, 0.06, 43.91], [-2.74, 3.78, 43.74], [-5.54, 5.19, 42.77], [-5.1, 3.0, 42.38], [-1.09, 1.85, 42.38], [-0.65, 5.99, 41.98], [-3.45, 1.08, 41.01], [-2.29, 4.79, 40.84], [-5.88, 5.94, 40.5], [-7.06, 3.35, 40.31], [-4.23, 4.73, 39.36], [-4.73, 2.55, 38.95], [-1.46, 1.4, 38.96], [-1.96, 5.53, 38.56], [-6.32, 0.59, 37.6], [-0.32, 4.32, 37.42], [-3.9, 5.47, 37.07], [-2.74, 2.86, 36.9], [-5.54, 4.27, 35.93], [-5.1, 2.09, 35.54], [-1.09, 0.94, 35.54], [-0.65, 5.08, 35.14], [-3.42, 0.18, 34.1], [-2.29, 3.88, 33.99], [-5.87, 5.03, 33.68], [-7.07, 2.42, 33.4], [-4.26, 3.85, 32.47], [-4.7, 1.62, 32.03], [-1.45, 0.51, 31.96], [-1.99, 4.64, 31.73], [-6.26, 5.9, 30.7], [-0.43, 3.5, 30.49], [-3.84, 4.53, 30.23], [-2.67, 1.86, 29.73], [-5.49, 2.92, 30.22], [-5.31, 1.23, 28.71]], "relaxed_positions_A": [[-1.82, 5.76, 7.71], [-3.59, 2.26, 7.92], [-3.58, 4.58, 8.65], [-1.8, 1.31, 8.54], [-1.79, 3.7, 9.22], [-3.6, 0.11, 9.48], [-1.8, 1.54, 10.62], [-3.59, 4.3, 10.89], [-3.59, 0.29, 11.53], [-1.8, 3.41, 11.48], [-1.8, 5.74, 12.11], [-3.6, 2.17, 12.39], [-1.8, 3.61, 13.57], [-3.6, 0.02, 13.86], [-3.6, 2.33, 14.46], [-1.8, 5.49, 14.46], [-1.8, 1.47, 15.05], [-3.6, 4.21, 15.34], [-1.8, 5.66, 16.53], [-3.6, 2.07, 16.82], [-3.6, 4.37, 17.41], [-1.8, 1.21, 17.41], [-1.8, 3.52, 18.01], [-3.6, 6.25, 18.3], [-1.8, 1.38, 19.49], [-3.6, 4.11, 19.78], [-3.6, 0.09, 20.37], [-1.8, 3.26, 20.37], [-1.8, 5.56, 20.96], [-3.6, 1.97, 21.26], [-1.71, 3.44, 22.45], [-3.6, 6.13, 22.73], [-3.61, 2.02, 23.31], [-1.77, 5.34, 23.35], [-1.8, 1.21, 23.83], [-3.62, 3.89, 24.11], [-2.06, 5.4, 25.47], [-3.6, 1.83, 25.71], [-3.63, 3.96, 26.12], [-1.73, 0.98, 26.36], [-1.88, 3.27, 27.06], [-2.09, 0.56, 28.16], [-5.41, 5.76, 7.71], [-7.19, 2.26, 7.92], [-7.17, 4.58, 8.65], [-5.4, 1.31, 8.54], [-5.39, 3.7, 9.22], [-0.01, 0.11, 9.48], [-5.4, 1.54, 10.62], [-7.19, 4.3, 10.89], [-7.19, 0.29, 11.53], [-5.39, 3.41, 11.48], [-5.39, 5.74, 12.11], [-0.0, 2.17, 12.39], [-5.39, 3.61, 13.57], [0.0, 0.02, 13.86], [0.0, 2.33, 14.46], [-5.39, 5.49, 14.46], [-5.39, 1.47, 15.05], [0.0, 4.21, 15.34], [-5.39, 5.66, 16.53], [0.0, 2.07, 16.82], [0.0, 4.37, 17.41], [-5.39, 1.21, 17.41], [-5.39, 3.52, 18.01], [0.0, 6.25, 18.3], [-5.39, 1.38, 19.49], [0.0, 4.11, 19.78], [0.0, 0.09, 20.37], [-5.39, 3.26, 20.37], [-5.39, 5.56, 20.96], [0.0, 1.97, 21.26], [-5.49, 3.44, 22.45], [-7.18, 6.15, 22.72], [-0.03, 2.22, 23.3], [-5.38, 5.31, 23.39], [-5.45, 1.28, 23.91], [-7.18, 4.18, 24.29], [-4.87, 5.62, 25.44], [-0.1, 2.02, 25.58], [-0.17, 4.16, 26.33], [-5.56, 1.11, 26.22], [-5.49, 3.38, 26.75], [-7.09, 6.09, 26.74], [-1.55, 3.07, 52.66], [-1.95, 1.47, 51.08], [-6.4, 2.48, 51.28], [-0.19, 6.16, 50.97], [-4.05, 0.82, 50.88], [-2.58, 4.71, 50.67], [-5.48, 6.09, 49.46], [-4.98, 3.86, 49.29], [-1.08, 2.74, 49.18], [-0.63, 0.5, 48.76], [-3.43, 1.95, 47.77], [-2.24, 5.65, 47.56], [-5.82, 0.48, 47.24], [-6.98, 4.21, 47.09], [-4.18, 5.61, 46.08], [-4.68, 3.42, 45.68], [-1.41, 2.27, 45.68], [-1.9, 0.09, 45.28], [-6.27, 1.47, 44.32], [-0.26, 5.2, 44.14], [-3.84, 0.03, 43.79], [-2.69, 3.74, 43.62], [-5.49, 5.15, 42.66], [-5.05, 2.96, 42.26], [-1.03, 1.82, 42.26], [-0.59, 5.96, 41.86], [-3.4, 1.04, 40.9], [-2.24, 4.75, 40.73], [-5.82, 5.91, 40.38], [-7.01, 3.31, 40.2], [-4.18, 4.69, 39.24], [-4.68, 2.51, 38.84], [-1.41, 1.36, 38.84], [-1.9, 5.5, 38.44], [-6.27, 0.55, 37.48], [-0.26, 4.28, 37.3], [-3.84, 5.43, 36.95], [-2.69, 2.83, 36.78], [-5.49, 4.23, 35.82], [-5.05, 2.05, 35.42], [-1.03, 0.9, 35.42], [-0.59, 5.04, 35.02], [-3.37, 0.12, 34.07], [-2.24, 3.84, 33.93], [-5.82, 4.99, 33.58], [-7.02, 2.41, 33.34], [-4.23, 3.81, 32.4], [-4.65, 1.56, 32.02], [-1.39, 0.49, 31.94], [-1.96, 4.62, 31.66], [-6.19, 5.84, 30.75], [-0.44, 3.51, 30.38], [-3.81, 4.47, 30.16], [-2.69, 1.82, 29.85], [-5.52, 2.9, 30.15], [-5.24, 1.14, 28.72]], "largest_force_eV_per_A": 0.033}, "notes_on_the_results": {"warnings": ["NdCuS₂'s bare levels, and so the dipole, are those of its partly filled plane, and may be far from a real surface's. So may the line-up, where the crystals hardly bond.", "The joined cell has rearranged, moving an atom of O in ZrO₂ by 2.0 Å and an atom of Cu in NdCuS₂ by 1.2 Å, and another search could end elsewhere.", "The crystals have begun to react or mix, and the values include that. These atoms have lost at least half of their shortest bonds to their own crystal, and are bonded to the other: 1 O of ZrO₂ (from Zr to Nd)."]}, "run_times": ["structure search with the learned potential PET-MAD and D3 (140 atoms): 384 s on 16 vCPUs (AMD EPYC).", "r²SCAN+rVV10 potentials and edges of a bulk crystal in our DFT code, 2 runs (6 to 16 atoms): 4 to 11 s each on 16 vCPUs (AMD EPYC, Intel Xeon).", "HSE06 band edges of a bulk crystal in our DFT code (6 atoms): 6 s on 16 vCPUs (AMD EPYC).", "HSE06 band edges of a bulk crystal in our DFT code (16 atoms): 49 s on 16 vCPUs (Intel Xeon).", "r²SCAN+rVV10 relaxation of a slab in our DFT code, 3 runs (56 to 140 atoms): 185 to 400 s each on 16 vCPUs (AMD EPYC, Intel Xeon).", "r²SCAN+rVV10 single point of a slab in our DFT code, 3 runs (56 to 140 atoms): 41 to 239 s each on 16 vCPUs (AMD EPYC, Intel Xeon)."]}